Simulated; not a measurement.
{"material": "P6/mmm TaB₂(10-12) on I4/mmm Ba₂ZrS₄(001)", "family": "metals on semiconductors and insulators", "design": {"substrate": "Ba2ZrS4", "film": "TaB2", "fit": 1}, "method": "One abrupt interface between two stoichiometric slabs in vacuum, at 0 K, with the film strained to the substrate. Indices are on the axes of each space group's standard setting. Each crystal was relaxed beforehand in r²SCAN+rVV10 in VASP. The learned potential PET-MAD ranked its faces and endings, and with D3 chose the arrangement, and but for magnetic metals and some other magnets set the film's thinning and inner displacements and each slab's far face, which DFT holds as they are. r²SCAN+rVV10 in our DFT code (PAW, 480 eV, dipole correction) relaxed up to 6 Å on each side of the interface, and the same atoms of each slab alone, for up to three pairs of endings. The values are those of the pair with the highest work of separation less the cost of its two cuts, which is the potential's less what the bare slabs gain in DFT. Band edges are those of the unstrained bulk crystals in HSE06, plus any spin–orbit shift from r²SCAN in VASP, lined up by the atoms' potentials in each slab's middle, and followed to the interface along any field there.", "check_against_measurements": {"summary": "The barriers were compared with published measurements on 249 pairs, whatever face was measured and with a pair's two barriers related by its measured gap, and were 0.45 eV off for electrons and 0.53 for holes (root mean square), with the largest misses on wide gaps. Their differences between two substrates under one metal beat predicting none, though for electrons only narrowly without the gaps of over 5 eV, but those between two metals on one substrate didn't: they were 0.44 eV off against 0.38, though 70% of those measured at 0.2 eV or more had the right sign. The works were compared with those of 62 pairs, mostly from liquid drops on ceramics or glass and then raised by 28% (the median by which the solid metals' calculated surface energies exceed their liquids' measured surface tensions), and were 0.76 J/m² too high on average, most of all on nitrides, SiC and diamond, and their differences were worse than predicting none (1.04 against 0.54 J/m²). The dipole is unchecked. Where two metals' barriers were calculated to differ by 0.65 eV or more, the measured difference was typically a third of that, so a ranking of metals is the calculation's, and may not hold in real contacts. The 25 electron barriers that were calculated at 0.6 eV or less, with 1.5 eV or more for holes, were 0.5 eV too low on average. About a fifth of the library was added after this comparison: most of its magnets, ordered alloys and semimetals, every crystal of over 24 atoms, and those with Pr, Nd or a noble gas. Eleven electron barriers with those metals, seven of them Cr's, were then 0.77 eV off, or 0.43 without Cr on BN, which was 2.2 eV too low. Three more were stopped unfinished.", "properties": {"electron barrier": {"bar": "missed, with an error in a change of substrate of 0.63 eV, against a bar of 0.40 and 1.31 for predicting no change", "least_change_taken_as_resolved": "0.65 eV"}, "hole barrier": {"bar": "missed, with an error in a change of substrate of 0.80 eV, against a bar of 0.40 and 1.71 for predicting no change", "least_change_taken_as_resolved": "0.8 eV"}}, "failed": {"a barrier's change between two metals on one substrate": "an error of 0.44 eV, against a bar of 0.40 and 0.38 for predicting no change", "work of separation": "an error in a change of 1.04 J/m², against a bar of 0.45 and 0.54 for predicting no change"}}, "known_limit": "Against measurements of liquid metals on crystals with a gap, this method's works of separation did worse than predicting no change. They are those of ideal, clean faces, and can be many times the measured ones, above all on diamond, SiC and nitrides. Our DFT code often warns that a k-mesh, which is shifted off Γ, lacks the crystal's symmetry. For 107 bulk crystals with that warning, the HSE06 gaps were within 0.1 eV of VASP's. Its effect on the slabs is untested.", "warnings": ["Nothing tests how far the two crystals would react in time, or whether this interface could be grown. Other faces, endings or oxygen contents can give very different values."], "caution": "Some of these results are doubtful; see the notes after them.", "substrate": {"formula": "Ba2ZrS4", "space_group": "I4/mmm", "lattice_lengths_A": [4.958, 4.958, 15.764], "face": "(001)", "cells_in_the_ending": 1, "outer_planes_before_relaxing": "S, Ba at 0.3 Å, ZrS₂ at 2.6 Å", "on_the_relaxed_bare_face": "each element's outermost atom lies at a depth of 0.0 Å for S, 0.4 Å for Ba and 2.5 Å for Zr", "hse06_gap_eV": 1.36, "r2scan_rvv10_gap_without_spin_orbit_coupling_eV": 0.9, "spin_orbit_coupling_included": true, "bare_ionisation_energy_eV": 4.93, "bare_electron_affinity_eV": 3.57}, "film": {"formula": "TaB2", "space_group": "P6/mmm", "lattice_lengths_A": [3.082, 3.082, 3.31], "face": "(10-12)", "cells_in_the_ending": 1, "outer_planes_before_relaxing": "Ta, B at 0.5 Å, B at 0.9 Å, Ta at 1.4 Å", "on_the_relaxed_bare_face": "each element's outermost atom lies at a depth of 0.0 Å for Ta and 0.1 Å for B", "note": "The lattice lengths are the unstrained crystal's, and the bare levels the strained film's.", "bare_work_function_eV": 4.11}, "fit": "5 cells of TaB₂(10-12) on 4 of Ba₂ZrS₄(001), with [4-2-2-3] along [1-10], in 98.3 Å² and 204 atoms; the film is strained by +1.8% and −0.1% in the plane and −0.3% along its normal", "values": {"electron_barrier_eV": -0.79, "hole_barrier_eV": 2.15, "work_of_separation_J_per_m2": 1.6, "shortest_distance_across_A": 2.44, "interface_dipole_eV": 1.34}, "standard_errors": {"electron_barrier_eV": 0.79, "hole_barrier_eV": 0.79, "interface_dipole_eV": 0.79}, "definitions": {"electron_barrier_eV": "The substrate's conduction edge less the Fermi level.", "hole_barrier_eV": "The Fermi level less the substrate's valence edge.", "work_of_separation_J_per_m2": "The energy to part the interface into two relaxed slabs, with the film still strained.", "shortest_distance_across_A": "The shortest distance between an atom of the substrate and one of the film.", "interface_dipole_eV": "How far joining raises the film's levels against the substrate's, from where a common vacuum level puts them.", "standard_errors": "Rough allowances for tied endings, a field in a slab, charge in r²SCAN's bands or a semimetal's gap on the k-mesh. They aren't statistical, and leave out the method's own error."}, "search": ["the learned potential PET-MAD, with D3's dispersion, relaxed 32 placings of 2 pairs of endings, and has a work of separation of 1.66 J/m² for this one", "Ba₂ZrS₄ ends, before relaxing and in one cell of its face, in S, Ba at 0.3 Å, ZrS₂ at 2.6 Å", "TaB₂ ends, before relaxing and in one cell of its face, in Ta, B at 0.5 Å, B at 0.9 Å, Ta at 1.4 Å"], "other_endings": ["in the same DFT with TaB₂ ending in B, B at 0.5 Å, Ta at 0.9 Å, B at 1.4 Å, which ranks 0.63 J/m² behind: electron barrier −0.74 eV, hole barrier 2.10 eV, dipole +2.16 eV and work of separation 0.99 J/m², with a bare work function of 4.99 eV for TaB₂ and B–S nearest across (its joined cell's furthest atom, of S, moved 1.22 Å; less sure, for charge in r²SCAN's own bands, a negative barrier, a rearranged joined cell and the start of a reaction or of mixing)"], "bonding": "shortest distance across 2.44 Å (Ta–S, the film's atom first); contacts within 1.17 times their covalent radii and 0.7 Å of both atoms' shortest: Ta–S 7.1 per nm² at 2.44–2.71 Å, B–Ba 4.1 per nm² at 3.07–3.38 Å, Ta–Ba 1.0 per nm² at 3.19 Å", "structure": {"cell_A": [[4.958, 4.958, 0.0], [-9.917, 9.917, 0.0], [0.0, 0.0, 48.0]], "symbols": "S Ba Zr S S Ba S S Ba Zr S S Ba S S Ba Zr S S Ba S S Ba Zr S S Ba S S Ba Zr S S Ba S S Ba Zr S S Ba S S Ba Zr S S Ba S S Ba Zr S S Ba S S Ba Zr S S Ba S S Ba Zr S S Ba S S Ba Zr S S Ba S S Ba Zr S S Ba S B B Ta B B Ta B B Ta B B Ta B B Ta B B Ta B B Ta B B Ta B B Ta B B Ta B B Ta B B Ta B B Ta B B Ta B B Ta B B Ta B B Ta B B Ta B B Ta B B Ta B B Ta B B Ta B B Ta B B Ta B B Ta B B Ta B B Ta B B Ta B B Ta B B Ta B B Ta B B Ta B B Ta B B Ta B B Ta B B Ta B B Ta B B Ta B B Ta B B Ta", "substrate_atoms": 84, "positions_from_the_learned_potential_A": [[-0.01, 9.91, 7.21], [-2.47, 7.44, 7.64], [-4.96, 4.96, 9.75], [-2.48, 9.91, 9.78], [0.01, 7.44, 9.78], [-2.48, 7.44, 12.02], [-4.96, 4.96, 12.36], [-2.48, 7.44, 15.09], [-4.96, 4.96, 15.43], [-2.48, 7.44, 17.67], [-0.0, 7.44, 17.67], [-2.48, 9.92, 17.67], [-0.0, 9.92, 19.9], [-2.48, 7.44, 20.24], [-0.0, 9.92, 22.97], [-2.48, 7.44, 23.31], [-4.93, 5.02, 25.52], [-2.41, 5.04, 25.57], [-4.88, 7.46, 25.64], [-2.19, 7.62, 27.98], [-4.54, 5.09, 28.13], [-4.96, 9.91, 7.21], [-7.43, 7.44, 7.64], [-4.96, 9.91, 9.75], [-7.44, 9.91, 9.78], [-4.95, 7.44, 9.78], [-2.48, 12.4, 12.02], [-4.96, 9.92, 12.36], [-2.48, 12.4, 15.09], [-4.96, 9.92, 15.43], [-2.48, 12.4, 17.67], [-4.96, 7.44, 17.67], [-7.44, 9.92, 17.67], [-4.96, 9.92, 19.9], [-7.44, 7.44, 20.24], [-4.96, 9.92, 22.97], [-7.44, 7.44, 23.31], [-4.96, 9.89, 25.43], [-2.46, 9.99, 25.79], [-5.03, 12.34, 25.62], [-2.72, 12.47, 28.04], [-5.19, 9.78, 28.39], [4.95, 4.95, 7.21], [-7.43, 12.39, 7.64], [-9.91, 9.91, 9.75], [2.48, 4.96, 9.78], [-4.95, 12.39, 9.78], [2.48, 2.48, 12.02], [0.0, 0.0, 12.36], [2.48, 2.48, 15.09], [0.0, 0.0, 15.43], [2.48, 2.48, 17.67], [-4.96, 12.4, 17.67], [2.48, 4.96, 17.67], [4.96, 4.96, 19.9], [2.48, 2.48, 20.24], [4.96, 4.96, 22.97], [2.48, 2.48, 23.31], [-4.99, 14.82, 25.56], [-7.46, 9.82, 25.65], [0.04, 2.51, 25.59], [2.34, 2.36, 27.64], [4.6, 4.8, 28.09], [-0.01, 4.95, 7.21], [-2.47, 2.48, 7.64], [0.0, 4.96, 9.75], [-2.48, 4.96, 9.78], [0.01, 2.48, 9.78], [2.48, 7.44, 12.02], [0.0, 4.96, 12.36], [2.48, 7.44, 15.09], [0.0, 4.96, 15.43], [2.48, 7.44, 17.67], [-0.0, 2.48, 17.67], [-2.48, 4.96, 17.67], [-0.0, 4.96, 19.9], [-2.48, 2.48, 20.24], [-0.0, 4.96, 22.97], [-2.48, 2.48, 23.31], [0.02, 4.99, 25.3], [2.43, 4.98, 25.54], [0.02, 7.44, 25.68], [-2.36, 2.57, 27.43], [1.29, 5.31, 29.22], [-6.59, 7.64, 40.79], [-5.35, 6.4, 40.54], [-2.53, 10.64, 39.97], [-4.85, 9.87, 39.75], [-3.65, 8.62, 39.29], [-5.87, 7.88, 38.61], [-3.21, 12.07, 38.19], [-1.96, 10.83, 37.73], [-4.21, 10.08, 37.3], [-5.46, 6.36, 36.8], [-4.24, 5.12, 36.34], [-2.53, 12.3, 35.89], [-4.8, 11.54, 35.43], [-3.59, 10.29, 34.96], [-4.85, 6.56, 34.47], [-2.15, 10.77, 34.02], [-0.94, 9.52, 33.56], [-4.17, 11.75, 33.11], [-5.42, 8.02, 32.64], [-5.18, 9.77, 32.21], [-1.5, 11.0, 31.76], [-3.66, 10.27, 31.13], [-2.53, 8.99, 30.82], [-4.77, 8.35, 30.45], [-7.58, 10.61, 40.79], [-6.34, 9.37, 40.54], [-8.48, 8.66, 39.97], [-5.84, 12.85, 39.75], [-4.65, 11.59, 39.29], [-6.86, 10.85, 38.61], [-9.16, 10.09, 38.19], [-7.91, 8.85, 37.73], [-5.21, 13.06, 37.3], [-6.45, 9.34, 36.8], [-5.23, 8.09, 36.34], [-8.48, 10.31, 35.89], [4.13, 4.6, 35.43], [-4.58, 13.27, 34.96], [-5.84, 9.54, 34.49], [-8.1, 8.79, 34.03], [-6.87, 7.54, 33.57], [4.75, 4.81, 33.12], [-6.41, 11.02, 32.64], [-6.17, 12.76, 32.18], [-7.44, 9.01, 31.77], [-4.63, 13.24, 31.06], [-3.5, 11.96, 30.85], [-5.67, 11.22, 30.46], [1.34, 3.67, 40.79], [-7.33, 12.35, 40.54], [0.44, 1.72, 39.97], [3.08, 5.9, 39.75], [4.28, 4.65, 39.29], [2.06, 3.91, 38.61], [-0.23, 3.15, 38.19], [1.01, 1.91, 37.73], [3.72, 6.12, 37.3], [-7.44, 12.31, 36.8], [-6.22, 11.07, 36.34], [0.44, 3.37, 35.89], [-1.82, 2.62, 35.42], [-0.61, 1.37, 34.96], [-6.83, 12.52, 34.48], [0.83, 1.86, 34.01], [-7.86, 10.53, 33.57], [-1.2, 2.82, 33.1], [2.51, 4.06, 32.6], [2.77, 5.77, 32.19], [1.51, 2.06, 31.73], [-0.68, 1.33, 31.08], [-9.4, 9.99, 30.87], [3.3, 4.32, 30.38], [0.35, 6.64, 40.79], [1.59, 5.41, 40.54], [-0.55, 4.69, 39.97], [-2.87, 3.92, 39.75], [-1.67, 2.67, 39.29], [1.07, 6.88, 38.61], [-1.22, 6.12, 38.19], [0.02, 4.88, 37.73], [-2.23, 4.13, 37.3], [1.48, 5.37, 36.8], [2.7, 4.12, 36.34], [-0.55, 6.35, 35.89], [-2.81, 5.59, 35.42], [-1.61, 4.34, 34.95], [2.09, 5.57, 34.48], [-0.18, 4.81, 34.0], [1.05, 3.58, 33.54], [-2.21, 5.8, 33.08], [1.5, 7.02, 32.66], [-3.23, 3.8, 32.22], [0.48, 5.02, 31.65], [-1.64, 4.32, 30.7], [-0.54, 3.02, 30.81], [2.2, 7.26, 30.55], [-0.64, 9.62, 40.79], [0.6, 8.38, 40.54], [-1.54, 7.67, 39.97], [-3.86, 6.9, 39.75], [-2.66, 5.64, 39.29], [-4.88, 4.9, 38.61], [-2.22, 9.1, 38.19], [-0.97, 7.86, 37.73], [-3.22, 7.11, 37.3], [0.49, 8.35, 36.8], [1.71, 7.1, 36.34], [-1.54, 9.32, 35.89], [-3.81, 8.56, 35.42], [-2.6, 7.31, 34.95], [1.08, 8.54, 34.49], [-1.17, 7.79, 34.02], [0.05, 6.53, 33.55], [-3.19, 8.76, 33.09], [-4.45, 5.04, 32.62], [-4.21, 6.77, 32.15], [-0.54, 8.01, 31.75], [-2.75, 7.27, 31.0], [-1.58, 6.01, 30.79], [-3.78, 5.19, 30.4]], "relaxed_positions_A": [[-0.01, 9.91, 7.21], [-2.47, 7.44, 7.64], [-4.96, 4.96, 9.75], [-2.48, 9.91, 9.78], [0.01, 7.44, 9.78], [-2.48, 7.44, 12.02], [-4.96, 4.96, 12.36], [-2.48, 7.44, 15.09], [-4.96, 4.96, 15.43], [-2.48, 7.44, 17.67], [0.0, 7.44, 17.67], [-2.48, 9.92, 17.67], [0.0, 9.92, 19.9], [-2.48, 7.44, 20.24], [0.0, 9.92, 22.97], [-2.48, 7.44, 23.31], [-4.93, 5.03, 25.62], [-2.4, 5.07, 25.59], [-4.88, 7.49, 25.61], [-2.25, 7.63, 27.92], [-4.61, 5.08, 28.13], [-4.96, 9.91, 7.21], [-7.43, 7.44, 7.64], [-4.96, 9.91, 9.75], [-7.44, 9.91, 9.78], [-4.95, 7.44, 9.78], [-2.48, 12.4, 12.02], [-4.96, 9.92, 12.36], [-2.48, 12.4, 15.09], [-4.96, 9.92, 15.43], [-2.48, 12.4, 17.67], [-4.96, 7.44, 17.67], [-7.44, 9.92, 17.67], [-4.96, 9.92, 19.9], [-7.44, 7.44, 20.24], [-4.96, 9.92, 22.97], [-7.44, 7.44, 23.31], [-4.95, 9.9, 25.45], [-2.47, 10.02, 25.77], [-5.02, 12.35, 25.58], [-2.65, 12.47, 27.97], [-5.21, 9.79, 28.42], [4.95, 4.95, 7.21], [-7.43, 12.39, 7.64], [-9.91, 9.91, 9.75], [2.48, 4.96, 9.78], [-4.95, 12.39, 9.78], [2.48, 2.48, 12.02], [0.0, 0.0, 12.36], [2.48, 2.48, 15.09], [0.0, 0.0, 15.43], [2.48, 2.48, 17.67], [-4.96, 12.4, 17.67], [2.48, 4.96, 17.67], [4.96, 4.96, 19.9], [2.48, 2.48, 20.24], [4.96, 4.96, 22.97], [2.48, 2.48, 23.31], [-4.98, 14.84, 25.6], [-7.45, 9.83, 25.62], [0.02, 2.53, 25.57], [2.37, 2.4, 27.6], [4.63, 4.82, 28.08], [-0.01, 4.95, 7.21], [-2.47, 2.48, 7.64], [0.0, 4.96, 9.75], [-2.48, 4.96, 9.78], [0.01, 2.48, 9.78], [2.48, 7.44, 12.02], [0.0, 4.96, 12.36], [2.48, 7.44, 15.09], [0.0, 4.96, 15.43], [2.48, 7.44, 17.67], [0.0, 2.48, 17.67], [-2.48, 4.96, 17.67], [0.0, 4.96, 19.9], [-2.48, 2.48, 20.24], [0.0, 4.96, 22.97], [-2.48, 2.48, 23.31], [0.02, 5.0, 25.3], [2.43, 4.98, 25.52], [0.02, 7.45, 25.63], [-2.41, 2.6, 27.41], [1.32, 5.3, 29.28], [-6.62, 7.61, 40.83], [-5.37, 6.37, 40.58], [-2.56, 10.62, 40.0], [-4.88, 9.84, 39.78], [-3.68, 8.59, 39.33], [-5.9, 7.85, 38.65], [-3.23, 12.04, 38.23], [-1.99, 10.81, 37.76], [-4.24, 10.06, 37.33], [-5.49, 6.34, 36.83], [-4.27, 5.09, 36.38], [-2.56, 12.27, 35.93], [-4.82, 11.52, 35.46], [-3.6, 10.27, 35.0], [-4.86, 6.54, 34.52], [-2.16, 10.75, 34.05], [-0.94, 9.5, 33.59], [-4.17, 11.74, 33.16], [-5.42, 8.0, 32.65], [-5.19, 9.75, 32.22], [-1.5, 10.98, 31.8], [-3.62, 10.26, 31.12], [-2.52, 8.98, 30.83], [-4.73, 8.35, 30.49], [-7.61, 10.58, 40.83], [-6.37, 9.35, 40.58], [-8.51, 8.63, 40.0], [-5.87, 12.82, 39.78], [-4.67, 11.57, 39.33], [-6.89, 10.83, 38.65], [-9.18, 10.06, 38.23], [-7.94, 8.82, 37.76], [-5.23, 13.03, 37.33], [-6.48, 9.31, 36.83], [-5.26, 8.06, 36.38], [-8.51, 10.29, 35.93], [4.11, 4.58, 35.45], [-4.59, 13.25, 35.01], [-5.86, 9.52, 34.52], [-8.11, 8.78, 34.05], [-6.88, 7.52, 33.6], [4.74, 4.8, 33.17], [-6.41, 11.01, 32.65], [-6.17, 12.75, 32.2], [-7.44, 9.0, 31.83], [-4.58, 13.24, 31.02], [-3.48, 11.96, 30.88], [-5.63, 11.22, 30.49], [1.32, 3.64, 40.83], [-7.36, 12.32, 40.58], [0.42, 1.69, 40.0], [3.06, 5.88, 39.78], [4.25, 4.62, 39.33], [2.04, 3.88, 38.65], [-0.26, 3.12, 38.23], [0.99, 1.88, 37.76], [3.69, 6.09, 37.33], [-7.47, 12.29, 36.83], [-6.25, 11.04, 36.38], [0.41, 3.34, 35.93], [-1.84, 2.59, 35.45], [-0.63, 1.36, 34.99], [-6.85, 12.5, 34.52], [0.82, 1.84, 34.04], [-7.87, 10.52, 33.6], [-1.19, 2.81, 33.15], [2.5, 4.05, 32.63], [2.76, 5.77, 32.22], [1.5, 2.05, 31.77], [-0.63, 1.34, 31.02], [-9.38, 10.0, 30.89], [3.36, 4.33, 30.42], [0.32, 6.62, 40.83], [1.57, 5.38, 40.58], [-0.58, 4.67, 40.0], [-2.9, 3.89, 39.78], [-1.7, 2.64, 39.33], [1.05, 6.86, 38.65], [-1.25, 6.09, 38.23], [-0.0, 4.86, 37.76], [-2.26, 4.11, 37.33], [1.45, 5.34, 36.83], [2.67, 4.1, 36.38], [-0.58, 6.32, 35.93], [-2.83, 5.56, 35.45], [-1.62, 4.32, 35.0], [2.07, 5.55, 34.51], [-0.19, 4.8, 34.04], [1.04, 3.58, 33.57], [-2.21, 5.78, 33.13], [1.5, 7.01, 32.66], [-3.24, 3.78, 32.24], [0.46, 5.01, 31.69], [-1.62, 4.32, 30.71], [-0.54, 3.03, 30.82], [2.25, 7.26, 30.57], [-0.67, 9.59, 40.83], [0.58, 8.36, 40.58], [-1.57, 7.64, 40.0], [-3.89, 6.87, 39.78], [-2.69, 5.62, 39.33], [-4.91, 4.88, 38.65], [-2.24, 9.07, 38.23], [-1.0, 7.83, 37.76], [-3.25, 7.08, 37.33], [0.46, 8.32, 36.83], [1.68, 7.07, 36.38], [-1.57, 9.29, 35.93], [-3.83, 8.54, 35.45], [-2.61, 7.29, 34.98], [1.07, 8.52, 34.53], [-1.17, 7.77, 34.04], [0.04, 6.52, 33.58], [-3.19, 8.75, 33.14], [-4.45, 5.02, 32.64], [-4.21, 6.75, 32.16], [-0.55, 7.98, 31.78], [-2.73, 7.26, 31.01], [-1.58, 6.01, 30.81], [-3.75, 5.18, 30.41]], "largest_force_eV_per_A": 0.054}, "notes_on_the_results": {"warnings": ["The Fermi level has reached r²SCAN's own conduction band, whose carriers hold it back, so the barriers are less sure. The edges are read just behind the relaxed atoms.", "A negative barrier's size isn't reliable, since the edges were corrected after the charge had settled, and the k-mesh misses the band's extremum. It means that there is little or no barrier, and that the other is about the gap.", "The joined cell has rearranged, moving an atom of S in Ba₂ZrS₄ by 1.8 Å, and another search could end elsewhere.", "The crystals have begun to react or mix, and the values include that. These atoms have lost at least half of their shortest bonds to their own crystal, and are bonded to the other: 1 S of Ba₂ZrS₄ (from Zr to Ta)."]}, "run_times": ["structure search with the learned potential PET-MAD and D3 (204 atoms): 362 s on 16 vCPUs (Intel Xeon).", "r²SCAN+rVV10 potentials and edges of a bulk crystal in our DFT code (7 atoms): 7 s on 16 vCPUs (AMD EPYC).", "HSE06 band edges of a bulk crystal in our DFT code (7 atoms): 10 s on 16 vCPUs (AMD EPYC).", "r²SCAN+rVV10 relaxation of a slab in our DFT code, 5 runs (84 to 204 atoms): 49 to 911 s each on 16 vCPUs (Intel Xeon).", "r²SCAN+rVV10 single point of a slab in our DFT code, 5 runs (84 to 204 atoms): 101 to 610 s each on 16 vCPUs (Intel Xeon)."]}